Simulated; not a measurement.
{"material": "P6₃/mmc MoS₂(0001) on P-3m1 CaMg₂Bi₂(0001)", "family": "junctions of semiconductors and insulators", "design": {"substrate": "CaMg2Bi2", "film": "MoS2", "fit": 1}, "method": "One abrupt interface between two stoichiometric slabs in vacuum, at 0 K, with the film strained to the substrate. Indices are on the axes of each space group's standard setting. Each crystal was relaxed beforehand in r²SCAN+rVV10 in VASP. The learned potential PET-MAD ranked its faces and endings, and with D3 chose the arrangement, and but for magnetic metals and some other magnets set the film's thinning and inner displacements and each slab's far face, which DFT holds as they are. r²SCAN+rVV10 in our DFT code (PAW, 480 eV, dipole correction) relaxed up to 6 Å on each side of the interface, and the same atoms of each slab alone, for up to three pairs of endings. The values are those of the pair with the highest work of separation less the cost of its two cuts, which is the potential's. Band edges are those of the unstrained bulk crystals in HSE06, plus any spin–orbit shift, lined up by the atoms' potentials in each slab's middle, and followed to the interface along any field there. The spin–orbit shifts of CaMg₂Bi₂ are HSE06's own, on that build. They're how far the whole zone's edges move, against the mean potential, when the coupling is turned on. The spin–orbit shifts of MoS₂ are from r²SCAN in VASP.", "check_against_measurements": {"summary": "The valence offsets were compared with published measurements on 103 pairs, whatever face was measured, and the conduction offsets on 40, many of them derived from measured gaps. They were 0.91 and 0.93 eV off (root mean square). Half of the valence offsets were within 0.38 eV, but 19 missed by over 1 eV, and the worst by 3.9 eV. Sorted afterwards, those with a face that is said to be made neutral by a partly filled plane, or with a warning of a field, did no better than predicting no change, and those with a gap of over 6 eV were about 1.2 eV off. The work and the dipole are unchecked. About a fifth of the library was added after this comparison: most of its magnets, ordered alloys and semimetals, every crystal of over 24 atoms, and those with Pr, Nd or a noble gas.", "properties": {"valence offset": {"bar": "missed, with a mean error in a change of 0.92 eV, against a bar of 0.35 and 1.76 for predicting no change", "least_change_taken_as_resolved": "0.95 eV"}, "conduction offset": {"bar": "missed, with a mean error in a change of 0.70 eV, against a bar of 0.35 and 1.42 for predicting no change", "least_change_taken_as_resolved": "0.95 eV"}}}, "warnings": ["Nothing tests how far the two crystals would react in time, or whether this interface could be grown. Other faces, endings or oxygen contents can give very different values."], "caution": "Some of these results are doubtful; see the notes after them.", "substrate": {"formula": "CaMg2Bi2", "space_group": "P-3m1", "lattice_lengths_A": [4.734, 4.734, 7.651], "face": "(0001)", "cells_in_the_ending": 1, "outer_planes_before_relaxing": "Mg, Bi at 1.0 Å, Ca at 2.8 Å", "on_the_relaxed_bare_face": "each element's outermost atom lies at a depth of 0.0 Å for Mg, 0.6 Å for Bi and 2.6 Å for Ca", "hse06_gap_eV": 0.5, "r2scan_rvv10_gap_without_spin_orbit_coupling_eV": 1.05, "spin_orbit_coupling_included": true, "bare_ionisation_energy_eV": 3.22, "bare_electron_affinity_eV": 2.72}, "film": {"formula": "MoS2", "space_group": "P6_3/mmc", "lattice_lengths_A": [3.175, 3.175, 12.402], "face": "(0001)", "cells_in_the_ending": 1, "outer_planes_before_relaxing": "S, Mo at 1.6 Å", "on_the_relaxed_bare_face": "each element's outermost atom lies at a depth of 0.0 Å for S and 1.6 Å for Mo", "note": "The lattice lengths are the unstrained crystal's, and the bare levels the strained film's.", "hse06_gap_eV": 1.45, "r2scan_rvv10_gap_without_spin_orbit_coupling_eV": 1.01, "spin_orbit_coupling_included": true, "bare_ionisation_energy_eV": 5.7, "bare_electron_affinity_eV": 4.26}, "fit": "9 cells of MoS₂(0001) on 4 of CaMg₂Bi₂(0001), with [2-1-10] along [11-20], in 77.6 Å² and 168 atoms; the film is strained by −0.6% and −0.6% in the plane and +0.9% along its normal", "values": {"valence_offset_eV": null, "conduction_offset_eV": null, "work_of_separation_J_per_m2": 0.47, "shortest_distance_across_A": 2.7, "interface_dipole_eV": null, "alignment": null}, "standard_errors": {"valence_offset_eV": null, "conduction_offset_eV": null, "interface_dipole_eV": null}, "definitions": {"valence_offset_eV": "The film's valence edge less the substrate's.", "conduction_offset_eV": "The film's conduction edge less the substrate's.", "work_of_separation_J_per_m2": "The energy to part the interface into two relaxed slabs, with the film still strained.", "shortest_distance_across_A": "The shortest distance between an atom of the substrate and one of the film.", "interface_dipole_eV": "How far joining raises the film's levels against the substrate's, from where a common vacuum level puts them.", "standard_errors": "Rough allowances for tied endings, a field in a slab, charge in r²SCAN's bands or a semimetal's gap on the k-mesh. They aren't statistical, and leave out the method's own error."}, "search": ["the learned potential PET-MAD, with D3's dispersion, relaxed 32 placings, and has a work of separation of 0.64 J/m² for this one", "CaMg₂Bi₂ ends, before relaxing and in one cell of its face, in Mg, Bi at 1.0 Å, Ca at 2.8 Å", "MoS₂ ends, before relaxing and in one cell of its face, in S, Mo at 1.6 Å"], "other_endings": [], "bonding": "shortest distance across 2.70 Å (S–Mg, the film's atom first); contacts within 1.17 times their covalent radii and 0.7 Å of both atoms' shortest: S–Mg 3.9 per nm² at 2.70–2.71 Å", "structure": {"cell_A": [[9.468, 0.0, 0.0], [-4.734, 8.2, 0.0], [0.0, 0.0, 60.48]], "symbols": "Mg Bi Ca Bi Mg Mg Bi Ca Bi Mg Mg Bi Ca Bi Mg Mg Bi Ca Bi Mg Mg Bi Ca Bi Mg Mg Bi Ca Bi Mg Mg Bi Ca Bi Mg Mg Bi Ca Bi Mg Mg Bi Ca Bi Mg Mg Bi Ca Bi Mg Mg Bi Ca Bi Mg Mg Bi Ca Bi Mg S Mo S S Mo S S Mo S S Mo S S Mo S S Mo S S Mo S S Mo S S Mo S S Mo S S Mo S S Mo S S Mo S S Mo S S Mo S S Mo S S Mo S S Mo S S Mo S S Mo S S Mo S S Mo S S Mo S S Mo S S Mo S S Mo S S Mo S S Mo S S Mo S S Mo S S Mo S S Mo S S Mo S S Mo S S Mo S S Mo S", "substrate_atoms": 60, "positions_from_the_learned_potential_A": [[2.37, 1.37, 7.81], [0.0, 2.74, 8.43], [0.0, 0.0, 10.4], [2.37, 1.37, 12.26], [0.0, 2.73, 13.25], [2.37, 1.37, 15.22], [0.0, 2.73, 16.21], [0.0, 0.0, 18.06], [2.37, 1.37, 19.91], [0.0, 2.73, 20.9], [2.37, 1.37, 22.87], [-0.0, 2.73, 23.84], [9.46, 0.0, 25.79], [2.4, 1.39, 27.5], [-0.01, 2.79, 28.4], [-0.0, 5.47, 7.81], [-2.37, 6.84, 8.43], [-2.36, 4.1, 10.4], [0.0, 5.47, 12.26], [-2.37, 6.83, 13.25], [0.0, 5.47, 15.22], [-2.37, 6.83, 16.21], [-2.37, 4.1, 18.06], [0.0, 5.47, 19.91], [-2.37, 6.83, 20.9], [0.0, 5.47, 22.87], [-2.37, 6.84, 23.84], [7.07, 4.08, 25.72], [-0.01, 5.46, 27.34], [-2.32, 6.8, 28.4], [7.1, 1.37, 7.81], [4.73, 2.74, 8.43], [4.74, 0.0, 10.4], [7.1, 1.37, 12.26], [4.73, 2.73, 13.25], [7.1, 1.37, 15.22], [4.73, 2.73, 16.21], [4.73, 0.0, 18.06], [7.1, 1.37, 19.91], [4.73, 2.73, 20.9], [7.1, 1.37, 22.87], [4.73, 2.73, 23.83], [4.73, 0.03, 25.71], [7.05, 1.39, 27.49], [4.72, 2.74, 28.7], [4.73, 5.47, 7.81], [2.37, 6.84, 8.43], [2.37, 4.1, 10.4], [4.73, 5.47, 12.26], [2.37, 6.83, 13.25], [4.73, 5.47, 15.22], [2.37, 6.83, 16.21], [2.37, 4.1, 18.06], [4.73, 5.47, 19.91], [2.37, 6.83, 20.9], [4.73, 5.47, 22.87], [2.37, 6.84, 23.84], [2.39, 4.08, 25.72], [4.73, 5.42, 27.5], [2.31, 6.81, 28.4], [3.12, 5.46, 52.67], [4.7, 6.37, 51.11], [3.12, 5.46, 49.55], [4.7, 6.37, 46.5], [3.12, 5.46, 44.94], [4.7, 6.37, 43.38], [3.13, 5.46, 40.24], [4.7, 6.37, 38.68], [3.13, 5.46, 37.12], [4.71, 6.36, 34.16], [3.14, 5.46, 32.57], [4.71, 6.4, 31.04], [6.28, 5.46, 52.67], [-1.62, 6.37, 51.11], [6.27, 5.46, 49.55], [-1.61, 6.37, 46.5], [6.28, 5.46, 44.94], [-1.61, 6.37, 43.38], [6.28, 5.46, 40.24], [-1.61, 6.37, 38.68], [6.28, 5.46, 37.12], [-1.59, 6.36, 34.11], [6.27, 5.46, 32.57], [-1.64, 6.4, 30.99], [-0.04, 5.46, 52.67], [1.54, 6.37, 51.11], [-0.04, 5.46, 49.55], [1.54, 6.37, 46.5], [-0.03, 5.46, 44.94], [1.54, 6.37, 43.38], [-0.03, 5.46, 40.24], [1.55, 6.37, 38.68], [-0.03, 5.46, 37.12], [1.54, 6.36, 34.11], [-0.03, 5.46, 32.51], [1.59, 6.4, 30.99], [4.7, 2.73, 52.67], [6.27, 3.64, 51.11], [4.7, 2.73, 49.55], [6.28, 3.64, 46.5], [4.7, 2.72, 44.94], [6.28, 3.64, 43.38], [4.7, 2.73, 40.24], [6.28, 3.64, 38.68], [4.7, 2.73, 37.12], [6.28, 3.64, 34.14], [4.71, 2.73, 32.57], [6.28, 3.64, 31.0], [7.85, 2.73, 52.67], [-0.04, 3.64, 51.11], [7.85, 2.73, 49.55], [-0.03, 3.64, 46.5], [7.86, 2.72, 44.94], [-0.03, 3.64, 43.38], [7.86, 2.73, 40.24], [-0.03, 3.64, 38.68], [7.86, 2.73, 37.12], [-0.03, 3.66, 34.11], [7.86, 2.72, 32.57], [-0.03, 3.59, 30.99], [1.54, 2.73, 52.67], [3.12, 3.64, 51.11], [1.54, 2.73, 49.55], [3.12, 3.64, 46.5], [1.54, 2.72, 44.94], [3.12, 3.64, 43.38], [1.55, 2.73, 40.24], [3.12, 3.64, 38.68], [1.55, 2.73, 37.12], [3.13, 3.64, 34.14], [1.56, 2.72, 32.57], [3.14, 3.64, 31.0], [1.54, 8.19, 52.67], [7.85, 0.9, 51.11], [1.54, 8.19, 49.55], [7.86, 0.9, 46.5], [1.54, 8.19, 44.94], [7.86, 0.9, 43.38], [1.55, 8.19, 40.24], [7.86, 0.9, 38.68], [1.55, 8.19, 37.12], [7.85, 0.92, 34.16], [6.29, 0.0, 32.57], [7.89, 0.89, 31.04], [4.7, 8.19, 52.67], [1.54, 0.9, 51.11], [4.7, 8.19, 49.55], [1.54, 0.9, 46.5], [4.7, 8.19, 44.94], [1.54, 0.9, 43.38], [4.7, 8.19, 40.24], [1.55, 0.9, 38.68], [4.7, 8.19, 37.12], [1.56, 0.92, 34.16], [4.71, 8.2, 32.61], [1.53, 0.89, 31.04], [-1.62, 8.19, 52.67], [4.7, 0.9, 51.11], [-1.62, 8.19, 49.55], [4.7, 0.9, 46.5], [-1.61, 8.19, 44.94], [4.7, 0.9, 43.38], [-1.61, 8.19, 40.24], [4.7, 0.9, 38.68], [-1.61, 8.19, 37.12], [4.7, 0.91, 34.14], [3.12, 0.01, 32.57], [4.71, 0.91, 31.0]], "relaxed_positions_A": [[2.37, 1.37, 7.81], [0.0, 2.74, 8.43], [0.0, 0.0, 10.4], [2.37, 1.37, 12.26], [0.0, 2.73, 13.25], [2.37, 1.37, 15.22], [0.0, 2.73, 16.21], [0.0, 0.0, 18.06], [2.37, 1.37, 19.91], [0.0, 2.73, 20.9], [2.37, 1.37, 22.87], [-0.0, 2.73, 23.86], [9.46, 0.0, 25.75], [2.38, 1.38, 27.62], [-0.01, 2.8, 28.4], [-0.0, 5.47, 7.81], [-2.37, 6.84, 8.43], [-2.36, 4.1, 10.4], [0.0, 5.47, 12.26], [-2.37, 6.83, 13.25], [0.0, 5.47, 15.22], [-2.37, 6.83, 16.21], [-2.37, 4.1, 18.06], [0.0, 5.47, 19.91], [-2.37, 6.83, 20.9], [0.0, 5.47, 22.87], [-2.37, 6.84, 23.86], [7.07, 4.08, 25.7], [-0.01, 5.47, 27.42], [-2.31, 6.8, 28.4], [7.1, 1.37, 7.81], [4.73, 2.74, 8.43], [4.74, 0.0, 10.4], [7.1, 1.37, 12.26], [4.73, 2.73, 13.25], [7.1, 1.37, 15.22], [4.73, 2.73, 16.21], [4.73, 0.0, 18.06], [7.1, 1.37, 19.91], [4.73, 2.73, 20.9], [7.1, 1.37, 22.87], [4.73, 2.73, 23.84], [4.73, 0.03, 25.7], [7.07, 1.38, 27.63], [4.72, 2.74, 28.62], [4.73, 5.47, 7.81], [2.37, 6.84, 8.43], [2.37, 4.1, 10.4], [4.73, 5.47, 12.26], [2.37, 6.83, 13.25], [4.73, 5.47, 15.22], [2.37, 6.83, 16.21], [2.37, 4.1, 18.06], [4.73, 5.47, 19.91], [2.37, 6.83, 20.9], [4.73, 5.47, 22.87], [2.37, 6.84, 23.86], [2.39, 4.08, 25.7], [4.73, 5.44, 27.62], [2.3, 6.8, 28.4], [3.12, 5.46, 52.81], [4.7, 6.37, 51.25], [3.12, 5.46, 49.69], [4.71, 6.37, 46.64], [3.13, 5.46, 45.08], [4.71, 6.37, 43.52], [3.13, 5.46, 40.38], [4.71, 6.37, 38.82], [3.13, 5.46, 37.26], [4.71, 6.35, 34.18], [3.14, 5.46, 32.59], [4.71, 6.4, 31.05], [6.28, 5.46, 52.81], [-1.61, 6.37, 51.25], [6.28, 5.46, 49.69], [-1.61, 6.37, 46.64], [6.28, 5.46, 45.08], [-1.61, 6.37, 43.52], [6.29, 5.46, 40.38], [-1.6, 6.37, 38.82], [6.29, 5.46, 37.26], [-1.59, 6.36, 34.12], [6.27, 5.46, 32.59], [-1.64, 6.39, 30.99], [-0.03, 5.46, 52.81], [1.55, 6.37, 51.25], [-0.03, 5.46, 49.69], [1.55, 6.37, 46.64], [-0.03, 5.46, 45.08], [1.55, 6.37, 43.52], [-0.03, 5.46, 40.38], [1.55, 6.37, 38.82], [-0.03, 5.46, 37.26], [1.54, 6.36, 34.12], [-0.03, 5.46, 32.53], [1.59, 6.39, 30.99], [4.7, 2.73, 52.81], [6.28, 3.64, 51.25], [4.7, 2.73, 49.69], [6.28, 3.64, 46.64], [4.71, 2.73, 45.08], [6.28, 3.64, 43.52], [4.71, 2.73, 40.38], [6.29, 3.64, 38.82], [4.71, 2.73, 37.26], [6.28, 3.64, 34.14], [4.71, 2.73, 32.58], [6.28, 3.64, 31.0], [7.86, 2.73, 52.81], [-0.03, 3.64, 51.25], [7.86, 2.73, 49.69], [-0.03, 3.64, 46.64], [7.86, 2.73, 45.08], [-0.03, 3.64, 43.52], [7.87, 2.73, 40.38], [-0.03, 3.64, 38.82], [7.86, 2.73, 37.26], [-0.03, 3.66, 34.12], [7.86, 2.72, 32.59], [-0.03, 3.6, 30.99], [1.55, 2.73, 52.81], [3.12, 3.64, 51.25], [1.55, 2.73, 49.69], [3.13, 3.64, 46.64], [1.55, 2.73, 45.08], [3.13, 3.64, 43.52], [1.55, 2.73, 40.38], [3.13, 3.64, 38.82], [1.55, 2.73, 37.26], [3.13, 3.64, 34.14], [1.56, 2.72, 32.58], [3.13, 3.64, 31.0], [1.55, 8.2, 52.81], [7.86, 0.91, 51.25], [1.55, 8.2, 49.69], [7.86, 0.91, 46.64], [1.55, 8.19, 45.08], [7.86, 0.91, 43.52], [1.55, 8.2, 40.38], [7.86, 0.91, 38.82], [1.55, 8.2, 37.26], [7.84, 0.92, 34.18], [6.29, 0.0, 32.59], [7.89, 0.89, 31.05], [4.7, 8.2, 52.81], [1.55, 0.91, 51.25], [4.7, 8.2, 49.69], [1.55, 0.91, 46.64], [4.71, 8.19, 45.08], [1.55, 0.91, 43.52], [4.71, 8.2, 40.38], [1.55, 0.91, 38.82], [4.71, 8.2, 37.26], [1.57, 0.92, 34.18], [4.71, 8.19, 32.66], [1.52, 0.89, 31.05], [-1.61, 8.2, 52.81], [4.7, 0.91, 51.25], [-1.61, 8.2, 49.69], [4.71, 0.91, 46.64], [-1.61, 8.19, 45.08], [4.71, 0.91, 43.52], [-1.6, 8.2, 40.38], [4.71, 0.91, 38.82], [-1.6, 8.2, 37.26], [4.71, 0.91, 34.14], [3.12, 0.01, 32.59], [4.71, 0.91, 31.0]], "largest_force_eV_per_A": 0.019}, "notes_on_the_results": {"warnings": ["The comparison with measurements had no search of the whole zone, and took every spin–orbit shift from r²SCAN, so it doesn't test how the edges of CaMg₂Bi₂ are found here."], "why_null": "Values of valence_offset_eV, conduction_offset_eV, interface_dipole_eV and alignment that aren't known to be sound are left out."}, "run_times": ["structure search with the learned potential PET-MAD and D3 (168 atoms): 225 s on 16 vCPUs (AMD EPYC).", "r²SCAN+rVV10 potentials and edges of a bulk crystal in our DFT code, 2 runs (5 to 6 atoms): 5 s each on 16 vCPUs (AMD EPYC, Intel Xeon).", "HSE06 band edges of a bulk crystal in our DFT code, 2 runs (5 to 6 atoms): 6 to 15 s each on 16 vCPUs (AMD EPYC).", "r²SCAN+rVV10 relaxation of a slab in our DFT code, 3 runs (60 to 168 atoms): 36 to 270 s each on 16 vCPUs (Intel Xeon).", "r²SCAN+rVV10 single point of a slab in our DFT code (168 atoms): 176 s on 60 vCPUs (AMD EPYC).", "r²SCAN+rVV10 single point of a slab in our DFT code, 2 runs (60 to 108 atoms): 90 to 160 s each on 16 vCPUs (AMD EPYC, Intel Xeon).", "HSE06 band edges of CaMg₂Bi₂, at listed points and over the zone, in our DFT code (5 atoms): 13 s on 16 vCPUs (AMD EPYC).", "HSE06 band edges of CaMg₂Bi₂ over the zone, without and with spin–orbit coupling, each started from r²SCAN, in our DFT code (5 atoms): 109 s on 16 vCPUs (Intel Xeon).", "HSE06 band edges of MoS₂, at listed points and over the zone, in our DFT code (6 atoms): 10 s on 16 vCPUs (AMD EPYC)."]}